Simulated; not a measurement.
{"material": "P-3m1 BaMg₂As₂(0001) on P6₃mc ZnO(11-20)", "family": "junctions of semiconductors and insulators", "design": {"substrate": "ZnO", "film": "BaMg2As2", "fit": 1}, "method": "One abrupt interface between two stoichiometric slabs in vacuum, at 0 K, with the film strained to the substrate. Indices are on the axes of each space group's standard setting. Each crystal was relaxed beforehand in r²SCAN+rVV10 in VASP. The learned potential PET-MAD ranked its faces and endings, and with D3 chose the arrangement, and but for magnetic metals and some other magnets set the film's thinning and inner displacements and each slab's far face, which DFT holds as they are. r²SCAN+rVV10 in our DFT code (PAW, 480 eV, dipole correction) relaxed up to 6 Å on each side of the interface, and the same atoms of each slab alone, for up to three pairs of endings. The values are those of the pair with the highest work of separation less the cost of its two cuts, which is the potential's less what the bare slabs gain in DFT. Band edges are those of the unstrained bulk crystals in HSE06, plus any spin–orbit shift from r²SCAN in VASP, lined up by the atoms' potentials in each slab's middle, and followed to the interface along any field there.", "check_against_measurements": {"summary": "The valence offsets were compared with published measurements on 103 pairs, whatever face was measured, and the conduction offsets on 40, many of them derived from measured gaps. They were 0.91 and 0.93 eV off (root mean square). Half of the valence offsets were within 0.38 eV, but 19 missed by over 1 eV, and the worst by 3.9 eV. Sorted afterwards, those with a face that is said to be made neutral by a partly filled plane, or with a warning of a field, did no better than predicting no change, and those with a gap of over 6 eV were about 1.2 eV off. The work and the dipole are unchecked. About a fifth of the library was added after this comparison: most of its magnets, ordered alloys and semimetals, every crystal of over 24 atoms, and those with Pr, Nd or a noble gas.", "properties": {"valence offset": {"bar": "missed, with a mean error in a change of 0.92 eV, against a bar of 0.35 and 1.76 for predicting no change", "least_change_taken_as_resolved": "0.95 eV"}, "conduction offset": {"bar": "missed, with a mean error in a change of 0.70 eV, against a bar of 0.35 and 1.42 for predicting no change", "least_change_taken_as_resolved": "0.95 eV"}}}, "warnings": ["Nothing tests how far the two crystals would react in time, or whether this interface could be grown. Other faces, endings or oxygen contents can give very different values."], "substrate": {"formula": "ZnO", "space_group": "P6_3mc", "lattice_lengths_A": [3.232, 3.232, 5.202], "face": "(11-20)", "cells_in_the_ending": 1, "outer_planes_before_relaxing": "Zn₂O₂, Zn₂O₂ at 1.6 Å", "on_the_relaxed_bare_face": "each element's outermost atom lies at a depth of 0.0 Å for O and 0.2 Å for Zn", "hse06_gap_eV": 2.52, "r2scan_rvv10_gap_without_spin_orbit_coupling_eV": 1.19, "spin_orbit_coupling_included": true, "bare_ionisation_energy_eV": 7.15, "bare_electron_affinity_eV": 4.62}, "film": {"formula": "BaMg2As2", "space_group": "P-3m1", "lattice_lengths_A": [4.468, 4.468, 7.729], "face": "(0001)", "cells_in_the_ending": 1, "outer_planes_before_relaxing": "Mg, As at 0.8 Å, Ba at 2.9 Å", "on_the_relaxed_bare_face": "each element's outermost atom lies at a depth of 0.0 Å for Mg, 0.6 Å for As and 2.8 Å for Ba", "note": "The lattice lengths are the unstrained crystal's, and the bare levels the strained film's.", "hse06_gap_eV": 1.57, "r2scan_rvv10_gap_without_spin_orbit_coupling_eV": 1.4, "spin_orbit_coupling_included": true, "bare_ionisation_energy_eV": 4.28, "bare_electron_affinity_eV": 2.71}, "fit": "5 cells of BaMg₂As₂(0001) on 3 of ZnO(11-20), with [1-100] along [1-101], in 87.4 Å² and 243 atoms; the film is strained by +4.8% and −3.5% in the plane and −0.1% along its normal", "values": {"valence_offset_eV": 1.73, "conduction_offset_eV": 0.78, "work_of_separation_J_per_m2": 1.7, "shortest_distance_across_A": 1.94, "interface_dipole_eV": -1.13, "alignment": "staggered (type II), with the lower conduction edge in ZnO and the higher valence edge in BaMg₂As₂"}, "standard_errors": {}, "definitions": {"valence_offset_eV": "The film's valence edge less the substrate's.", "conduction_offset_eV": "The film's conduction edge less the substrate's.", "work_of_separation_J_per_m2": "The energy to part the interface into two relaxed slabs, with the film still strained.", "shortest_distance_across_A": "The shortest distance between an atom of the substrate and one of the film.", "interface_dipole_eV": "How far joining raises the film's levels against the substrate's, from where a common vacuum level puts them."}, "search": ["the learned potential PET-MAD, with D3's dispersion, relaxed 32 placings, and has a work of separation of 1.70 J/m² for this one", "ZnO ends, before relaxing and in one cell of its face, in Zn₂O₂, Zn₂O₂ at 1.6 Å", "BaMg₂As₂ ends, before relaxing and in one cell of its face, in Mg, As at 0.8 Å, Ba at 2.9 Å"], "other_endings": [], "bonding": "shortest distance across 1.94 Å (Mg–O, the film's atom first); contacts within 1.17 times their covalent radii and 0.7 Å of both atoms' shortest: Mg–O 6.9 per nm² at 1.94–2.13 Å, Mg–Zn 1.1 per nm² at 2.49 Å, As–Zn 5.7 per nm² at 2.52–2.75 Å", "structure": {"cell_A": [[5.202, 5.598, 0.0], [-10.404, 5.598, 0.0], [0.0, 0.0, 57.6]], "symbols": "Zn Zn O O Zn Zn O O Zn Zn O O Zn Zn O O Zn Zn O O Zn Zn O O Zn Zn O O Zn Zn O O Zn Zn O O Zn Zn O O Zn Zn O O Zn Zn O O Zn Zn O O Zn Zn O O Zn Zn O O Zn Zn O O Zn Zn O O Zn Zn O O Zn Zn O O Zn Zn O O Zn Zn O O Zn Zn O O Zn Zn O O Zn Zn O O Zn Zn O O Zn Zn O O Zn Zn O O Zn Zn O O Zn Zn O O Zn Zn O O Zn Zn O O Zn Zn O O Zn Zn O O Zn Zn O O Zn Zn O O Zn Zn O O Zn Zn O O Zn Zn O O Zn Zn O O Zn Zn O O Zn Zn O O Zn Zn O O Mg As Ba As Mg Mg As Ba As Mg Mg As Ba As Mg Mg As Ba As Mg Mg As Ba As Mg Mg As Ba As Mg Mg As Ba As Mg Mg As Ba As Mg Mg As Ba As Mg Mg As Ba As Mg Mg As Ba As Mg Mg As Ba As Mg Mg As Ba As Mg Mg As Ba As Mg Mg As Ba As Mg", "substrate_atoms": 168, "positions_from_the_learned_potential_A": [[-5.34, 6.31, 7.19], [-7.94, 4.9, 7.2], [-1.96, 6.58, 6.95], [-4.56, 10.23, 6.95], [-5.2, 9.29, 8.52], [-2.6, 7.51, 8.52], [-1.97, 9.36, 8.57], [-4.57, 7.44, 8.57], [-5.21, 6.51, 10.2], [-7.81, 4.68, 10.2], [-1.98, 6.55, 10.17], [-4.58, 10.25, 10.17], [-5.2, 9.33, 11.79], [-2.6, 7.46, 11.79], [-1.97, 9.33, 11.79], [-4.57, 7.46, 11.79], [-5.2, 6.53, 13.4], [-7.8, 4.66, 13.4], [-1.97, 6.53, 13.4], [-4.57, 10.26, 13.4], [-5.2, 9.33, 15.02], [-2.6, 7.46, 15.02], [-1.97, 9.33, 15.02], [-4.57, 7.46, 15.02], [-5.2, 6.53, 16.64], [-7.8, 4.66, 16.64], [-1.97, 6.53, 16.64], [-4.57, 10.26, 16.64], [-5.2, 9.33, 18.25], [-2.6, 7.46, 18.25], [-1.97, 9.33, 18.25], [-4.57, 7.46, 18.25], [-5.2, 6.53, 19.87], [-7.8, 4.66, 19.87], [-1.97, 6.53, 19.87], [-4.57, 10.26, 19.87], [-5.2, 9.33, 21.49], [-2.6, 7.46, 21.49], [-1.97, 9.33, 21.49], [-4.57, 7.46, 21.49], [-5.22, 6.53, 23.07], [-7.82, 4.66, 23.09], [-1.97, 6.52, 23.09], [-4.59, 10.27, 23.12], [-5.19, 9.38, 24.77], [-2.6, 7.47, 24.66], [-2.01, 9.35, 24.73], [-4.58, 7.51, 24.66], [-5.35, 6.52, 26.13], [-7.74, 4.6, 26.45], [-2.03, 6.5, 26.31], [-4.54, 10.23, 26.47], [-5.21, 9.37, 28.13], [-2.98, 7.63, 27.58], [-1.69, 9.0, 27.77], [-4.84, 7.38, 27.79], [-0.14, 0.71, 7.19], [2.47, 4.9, 7.2], [-7.16, 6.58, 6.95], [0.64, 4.63, 6.95], [-0.0, 3.69, 8.52], [-7.8, 7.51, 8.52], [3.23, 3.76, 8.57], [0.63, 1.84, 8.57], [-0.01, 0.92, 10.2], [2.59, 4.68, 10.2], [-7.19, 6.55, 10.17], [0.62, 4.65, 10.17], [0.0, 3.73, 11.79], [-7.8, 7.46, 11.79], [3.23, 3.73, 11.79], [0.63, 1.87, 11.79], [0.0, 0.93, 13.4], [2.6, 4.66, 13.4], [-7.18, 6.53, 13.4], [0.63, 4.66, 13.4], [0.0, 3.73, 15.02], [-7.8, 7.46, 15.02], [3.23, 3.73, 15.02], [0.63, 1.87, 15.02], [0.0, 0.93, 16.64], [2.6, 4.66, 16.64], [-7.18, 6.53, 16.64], [0.63, 4.66, 16.64], [0.0, 3.73, 18.25], [-7.8, 7.46, 18.25], [3.23, 3.73, 18.25], [0.63, 1.87, 18.25], [0.0, 0.93, 19.87], [2.6, 4.66, 19.87], [-7.18, 6.53, 19.87], [0.63, 4.66, 19.87], [0.0, 3.73, 21.49], [-7.8, 7.46, 21.49], [3.23, 3.73, 21.49], [0.63, 1.87, 21.49], [-0.02, 0.94, 23.08], [2.61, 4.65, 23.09], [-7.19, 6.53, 23.12], [0.64, 4.65, 23.11], [-0.0, 3.73, 24.72], [-7.84, 7.45, 24.71], [3.23, 3.71, 24.71], [0.61, 1.86, 24.71], [0.01, 0.92, 26.32], [2.55, 4.69, 26.25], [-7.29, 6.52, 26.4], [0.58, 4.69, 26.37], [-0.1, 3.78, 27.98], [-7.78, 7.62, 27.95], [3.23, 3.91, 27.91], [0.64, 1.93, 27.88], [-0.14, 6.31, 7.19], [-2.74, 4.9, 7.2], [3.24, 6.58, 6.95], [-4.56, 4.63, 6.95], [-5.2, 3.69, 8.52], [-2.6, 1.91, 8.52], [-1.97, 3.76, 8.57], [0.63, 7.44, 8.57], [-0.01, 6.51, 10.2], [-2.61, 4.68, 10.2], [3.22, 6.55, 10.17], [-4.58, 4.65, 10.17], [-5.2, 3.73, 11.79], [-2.6, 1.87, 11.79], [-1.97, 3.73, 11.79], [0.63, 7.46, 11.79], [0.0, 6.53, 13.4], [-2.6, 4.66, 13.4], [3.23, 6.53, 13.4], [-4.57, 4.66, 13.4], [-5.2, 3.73, 15.02], [-2.6, 1.87, 15.02], [-1.97, 3.73, 15.02], [0.63, 7.46, 15.02], [0.0, 6.53, 16.64], [-2.6, 4.66, 16.64], [3.23, 6.53, 16.64], [-4.57, 4.66, 16.64], [-5.2, 3.73, 18.25], [-2.6, 1.87, 18.25], [-1.97, 3.73, 18.25], [0.63, 7.46, 18.25], [0.0, 6.53, 19.87], [-2.6, 4.66, 19.87], [3.23, 6.53, 19.87], [-4.57, 4.66, 19.87], [-5.2, 3.73, 21.49], [-2.6, 1.87, 21.49], [-1.97, 3.73, 21.49], [0.63, 7.46, 21.49], [0.01, 6.51, 23.08], [-2.61, 4.66, 23.07], [3.21, 6.52, 23.1], [-4.59, 4.67, 23.09], [-5.24, 3.69, 24.66], [-2.62, 1.86, 24.71], [-1.97, 3.71, 24.66], [0.61, 7.45, 24.7], [-0.04, 6.59, 26.36], [-2.58, 4.64, 26.24], [3.24, 6.51, 26.31], [-4.56, 4.75, 26.18], [-4.94, 3.99, 27.87], [-2.59, 1.69, 27.99], [-2.04, 3.6, 27.79], [0.69, 7.59, 27.85], [-7.89, 7.87, 50.65], [-5.45, 7.09, 50.08], [-7.18, 5.24, 47.89], [-7.87, 7.83, 45.79], [-5.43, 7.05, 44.98], [-7.88, 7.86, 43.09], [-5.44, 7.08, 42.29], [-7.18, 5.22, 40.18], [-7.87, 7.83, 38.06], [-5.43, 7.05, 37.26], [-7.88, 7.86, 35.37], [-5.44, 7.08, 34.56], [-7.19, 5.13, 32.42], [-7.74, 7.65, 30.52], [-5.31, 6.94, 29.64], [-0.6, 5.63, 50.65], [1.84, 4.85, 50.08], [0.1, 3.0, 47.89], [-0.59, 5.59, 45.79], [1.85, 4.82, 44.98], [-0.6, 5.62, 43.09], [1.84, 4.84, 42.29], [0.11, 2.98, 40.18], [-0.59, 5.59, 38.06], [1.85, 4.82, 37.26], [-0.6, 5.62, 35.37], [1.84, 4.84, 34.56], [0.14, 2.94, 32.46], [-0.32, 5.33, 30.25], [2.29, 4.57, 29.52], [-1.64, 1.15, 50.65], [-9.61, 5.97, 50.08], [-6.14, 9.72, 47.89], [-1.63, 1.11, 45.79], [-9.6, 5.94, 44.98], [-1.64, 1.14, 43.09], [-9.6, 5.96, 42.29], [-6.14, 9.7, 40.18], [-1.63, 1.11, 38.06], [-9.6, 5.94, 37.26], [-1.64, 1.14, 35.37], [-9.6, 5.96, 34.56], [-6.12, 9.7, 32.48], [-1.76, 1.16, 30.35], [0.63, 0.76, 29.49], [-3.73, 8.99, 50.65], [-1.29, 8.21, 50.08], [-3.02, 6.36, 47.89], [-3.71, 8.95, 45.79], [-1.27, 8.17, 44.98], [-3.72, 8.98, 43.09], [-1.28, 8.2, 42.29], [-3.01, 6.34, 40.18], [-3.71, 8.95, 38.06], [-1.27, 8.17, 37.26], [-3.72, 8.98, 35.37], [-1.28, 8.2, 34.56], [-2.98, 6.39, 32.39], [-3.83, 9.08, 30.29], [-0.76, 7.76, 29.19], [-4.77, 4.51, 50.65], [-2.33, 3.73, 50.08], [1.14, 7.48, 47.89], [-4.75, 4.47, 45.79], [-2.31, 3.7, 44.98], [-4.76, 4.5, 43.09], [-2.32, 3.72, 42.29], [1.15, 7.46, 40.18], [-4.75, 4.47, 38.06], [-2.31, 3.7, 37.26], [-4.76, 4.5, 35.37], [-2.32, 3.72, 34.56], [1.13, 7.41, 32.47], [-4.75, 4.43, 30.33], [-2.34, 3.85, 29.68]], "relaxed_positions_A": [[-5.34, 6.31, 7.19], [-7.94, 4.9, 7.2], [-1.96, 6.58, 6.95], [-4.56, 10.23, 6.95], [-5.2, 9.29, 8.52], [-2.6, 7.51, 8.52], [-1.97, 9.36, 8.57], [-4.57, 7.44, 8.57], [-5.21, 6.51, 10.2], [-7.81, 4.68, 10.2], [-1.98, 6.55, 10.17], [-4.58, 10.25, 10.17], [-5.2, 9.33, 11.79], [-2.6, 7.46, 11.79], [-1.97, 9.33, 11.79], [-4.57, 7.46, 11.79], [-5.2, 6.53, 13.4], [-7.8, 4.66, 13.4], [-1.97, 6.53, 13.4], [-4.57, 10.26, 13.4], [-5.2, 9.33, 15.02], [-2.6, 7.46, 15.02], [-1.97, 9.33, 15.02], [-4.57, 7.46, 15.02], [-5.2, 6.53, 16.64], [-7.8, 4.66, 16.64], [-1.97, 6.53, 16.64], [-4.57, 10.26, 16.64], [-5.2, 9.33, 18.25], [-2.6, 7.46, 18.25], [-1.97, 9.33, 18.25], [-4.57, 7.46, 18.25], [-5.2, 6.53, 19.87], [-7.8, 4.66, 19.87], [-1.97, 6.53, 19.87], [-4.57, 10.26, 19.87], [-5.2, 9.33, 21.49], [-2.6, 7.46, 21.49], [-1.97, 9.33, 21.49], [-4.57, 7.46, 21.49], [-5.22, 6.53, 23.08], [-7.82, 4.67, 23.1], [-1.97, 6.52, 23.09], [-4.6, 10.27, 23.12], [-5.19, 9.38, 24.78], [-2.59, 7.47, 24.67], [-2.01, 9.35, 24.72], [-4.57, 7.51, 24.66], [-5.34, 6.52, 26.13], [-7.74, 4.61, 26.45], [-2.02, 6.51, 26.31], [-4.54, 10.23, 26.46], [-5.21, 9.37, 28.13], [-2.97, 7.65, 27.59], [-1.68, 9.02, 27.76], [-4.83, 7.39, 27.79], [-0.14, 0.71, 7.19], [2.47, 4.9, 7.2], [-7.16, 6.58, 6.95], [0.64, 4.63, 6.95], [-0.0, 3.69, 8.52], [-7.8, 7.51, 8.52], [3.23, 3.76, 8.57], [0.63, 1.84, 8.57], [-0.01, 0.92, 10.2], [2.59, 4.68, 10.2], [-7.19, 6.55, 10.17], [0.62, 4.65, 10.17], [0.0, 3.73, 11.79], [-7.8, 7.46, 11.79], [3.23, 3.73, 11.79], [0.63, 1.87, 11.79], [0.0, 0.93, 13.4], [2.6, 4.66, 13.4], [-7.18, 6.53, 13.4], [0.63, 4.66, 13.4], [0.0, 3.73, 15.02], [-7.8, 7.46, 15.02], [3.23, 3.73, 15.02], [0.63, 1.87, 15.02], [0.0, 0.93, 16.64], [2.6, 4.66, 16.64], [-7.18, 6.53, 16.64], [0.63, 4.66, 16.64], [0.0, 3.73, 18.25], [-7.8, 7.46, 18.25], [3.23, 3.73, 18.25], [0.63, 1.87, 18.25], [0.0, 0.93, 19.87], [2.6, 4.66, 19.87], [-7.18, 6.53, 19.87], [0.63, 4.66, 19.87], [0.0, 3.73, 21.49], [-7.8, 7.46, 21.49], [3.23, 3.73, 21.49], [0.63, 1.87, 21.49], [-0.02, 0.94, 23.09], [2.61, 4.66, 23.1], [-7.19, 6.53, 23.11], [0.64, 4.65, 23.11], [-0.0, 3.74, 24.73], [-7.84, 7.46, 24.71], [3.24, 3.71, 24.71], [0.6, 1.86, 24.71], [0.01, 0.93, 26.33], [2.56, 4.69, 26.26], [-7.28, 6.53, 26.39], [0.58, 4.69, 26.36], [-0.09, 3.77, 27.97], [-7.76, 7.62, 27.95], [3.23, 3.92, 27.92], [0.66, 1.92, 27.88], [-0.14, 6.31, 7.19], [-2.74, 4.9, 7.2], [3.24, 6.58, 6.95], [-4.56, 4.63, 6.95], [-5.2, 3.69, 8.52], [-2.6, 1.91, 8.52], [-1.97, 3.76, 8.57], [0.63, 7.44, 8.57], [-0.01, 6.51, 10.2], [-2.61, 4.68, 10.2], [3.22, 6.55, 10.17], [-4.58, 4.65, 10.17], [-5.2, 3.73, 11.79], [-2.6, 1.87, 11.79], [-1.97, 3.73, 11.79], [0.63, 7.46, 11.79], [0.0, 6.53, 13.4], [-2.6, 4.66, 13.4], [3.23, 6.53, 13.4], [-4.57, 4.66, 13.4], [-5.2, 3.73, 15.02], [-2.6, 1.87, 15.02], [-1.97, 3.73, 15.02], [0.63, 7.46, 15.02], [0.0, 6.53, 16.64], [-2.6, 4.66, 16.64], [3.23, 6.53, 16.64], [-4.57, 4.66, 16.64], [-5.2, 3.73, 18.25], [-2.6, 1.87, 18.25], [-1.97, 3.73, 18.25], [0.63, 7.46, 18.25], [0.0, 6.53, 19.87], [-2.6, 4.66, 19.87], [3.23, 6.53, 19.87], [-4.57, 4.66, 19.87], [-5.2, 3.73, 21.49], [-2.6, 1.87, 21.49], [-1.97, 3.73, 21.49], [0.63, 7.46, 21.49], [0.01, 6.51, 23.09], [-2.62, 4.67, 23.08], [3.21, 6.52, 23.1], [-4.59, 4.67, 23.09], [-5.24, 3.69, 24.67], [-2.62, 1.87, 24.72], [-1.96, 3.71, 24.66], [0.61, 7.45, 24.71], [-0.03, 6.6, 26.38], [-2.56, 4.64, 26.26], [3.24, 6.52, 26.3], [-4.54, 4.75, 26.18], [-4.93, 3.99, 27.87], [-2.59, 1.68, 28.0], [-2.03, 3.59, 27.8], [0.68, 7.6, 27.87], [-7.86, 7.87, 50.66], [-5.42, 7.08, 50.09], [-7.15, 5.23, 47.9], [-7.84, 7.82, 45.79], [-5.41, 7.05, 44.99], [-7.85, 7.85, 43.1], [-5.41, 7.08, 42.3], [-7.15, 5.21, 40.18], [-7.84, 7.82, 38.07], [-5.41, 7.05, 37.26], [-7.85, 7.85, 35.38], [-5.41, 7.08, 34.57], [-7.17, 5.13, 32.43], [-7.7, 7.64, 30.52], [-5.29, 6.93, 29.64], [-0.58, 5.63, 50.66], [1.86, 4.84, 50.09], [0.13, 2.99, 47.9], [-0.56, 5.58, 45.79], [1.88, 4.81, 44.99], [-0.57, 5.61, 43.1], [1.87, 4.84, 42.3], [0.13, 2.97, 40.18], [-0.56, 5.58, 38.07], [1.88, 4.81, 37.26], [-0.57, 5.61, 35.38], [1.87, 4.84, 34.57], [0.17, 2.93, 32.48], [-0.29, 5.32, 30.24], [2.3, 4.56, 29.54], [-1.62, 1.15, 50.66], [-9.58, 5.96, 50.09], [-6.11, 9.71, 47.9], [-1.6, 1.11, 45.79], [-9.57, 5.93, 44.99], [-1.61, 1.13, 43.1], [-9.58, 5.96, 42.3], [-6.11, 9.69, 40.18], [-1.6, 1.11, 38.07], [-9.57, 5.93, 37.26], [-1.61, 1.13, 35.38], [-9.58, 5.96, 34.57], [-6.09, 9.68, 32.5], [-1.73, 1.16, 30.35], [0.67, 0.74, 29.49], [-3.7, 8.99, 50.66], [-1.26, 8.2, 50.09], [-2.99, 6.35, 47.9], [-3.68, 8.94, 45.79], [-1.25, 8.17, 44.99], [-3.69, 8.97, 43.1], [-1.25, 8.2, 42.3], [-2.99, 6.33, 40.18], [-3.68, 8.94, 38.07], [-1.25, 8.17, 37.26], [-3.69, 8.97, 35.38], [-1.25, 8.2, 34.57], [-2.94, 6.37, 32.4], [-3.8, 9.09, 30.26], [-0.76, 7.78, 29.23], [-4.74, 4.51, 50.66], [-2.3, 3.72, 50.09], [1.17, 7.47, 47.9], [-4.72, 4.46, 45.79], [-2.29, 3.69, 44.99], [-4.73, 4.49, 43.1], [-2.29, 3.72, 42.3], [1.17, 7.45, 40.18], [-4.72, 4.46, 38.07], [-2.29, 3.69, 37.26], [-4.73, 4.49, 35.38], [-2.29, 3.72, 34.57], [1.16, 7.4, 32.48], [-4.73, 4.43, 30.35], [-2.32, 3.84, 29.69]], "largest_force_eV_per_A": 0.04}, "run_times": ["structure search with the learned potential PET-MAD and D3 (243 atoms): 368 s on 16 vCPUs (Intel Xeon).", "r²SCAN+rVV10 potentials and edges of a bulk crystal in our DFT code, 2 runs (4 to 5 atoms): 4 s each on 16 vCPUs (AMD EPYC).", "HSE06 band edges of a bulk crystal in our DFT code, 2 runs (4 to 5 atoms): 6 to 13 s each on 16 vCPUs (AMD EPYC, Intel Xeon).", "r²SCAN+rVV10 relaxation of a slab in our DFT code, 3 runs (75 to 243 atoms): 21 to 637 s each on 16 vCPUs (AMD EPYC).", "r²SCAN+rVV10 single point of a slab in our DFT code, 3 runs (75 to 243 atoms): 55 to 398 s each on 16 vCPUs (AMD EPYC, Intel Xeon)."]}